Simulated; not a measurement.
{"formula": "MoRh4Pt4", "space_group": "I4/mmm", "property": "orbital make-up of the electronic states", "method": {"name": "r²SCAN, with Löwdin's projections of the states", "program": "our DFT code", "known_error": "In our tests on 61 crystals, our DFT code and VASP agreed within 0.05 eV on a centre and 1 point on a share nine times in ten, but another choice of orbitals often changes a share by 10 to 60% of itself, and typically moves a centre by 0.1 eV, or by 0.3 for an early metal's d and 0.7 for a metal's p."}, "notes": ["Our DFT code projects the states on free atoms' orbitals, made orthogonal by Löwdin's method, and our own script averages over energy, so counts and shares are approximate.", "A shell's centre is the mean energy of the middle 80% of its filled states, over all its element's atoms, and its marks are the means around their 10% and 90% points. Its count includes its share of the bonds, so a formally empty shell has one too.", "Energies are from the Fermi level, and states are counted down to −12 eV, or −17 for Mo 4d. A shell may have gaps between its marks, so its centre is a mean and needn't be a level. Weight in a distant band can pull a mark far out, and the centre too.", "Densities of states are of both spins, and are converged to about 5%, except beside narrow peaks and in dips. Those at the Fermi level are averaged over about 0.1 eV, so beside a steep edge they take in its tail.", "The rest of the states lies in shells that aren't named, such as most elements' outer s, or in no orbital, as between the atoms. Most metals' empty p shells aren't projected on, so their neighbours' counts and shares take in part of that weight.", "These states are calculated without spin–orbit coupling, which would split Pt 5d."], "structure": {"cell": {"a": 8.196, "c": 3.893}, "sites": [["Mo", "2a", 0, 0, 0], ["Rh", "8i", 0.3316, 0, 0], ["Pt", "8h", 0.336, 0.336, 0]], "relaxed_in": "r²SCAN", "starting_structure": "a guess, made by putting other elements into another crystal's structure, and relaxing or resizing it with learned potentials"}, "values": {"filled_shells": {"Mo 4d": {"electrons_per_atom": 5.0, "centre_eV": -3.67, "lower_mark_eV": -6.6, "upper_mark_eV": -1.1}, "Rh 4d": {"electrons_per_atom": 8.2, "centre_eV": -2.87, "lower_mark_eV": -5.7, "upper_mark_eV": -0.7}, "Pt 5d": {"electrons_per_atom": 8.8, "centre_eV": -4.08, "lower_mark_eV": -6.3, "upper_mark_eV": -1.2}}, "states_at_the_fermi_level_per_eV_per_atom": 0.93, "mean_states_per_eV_per_atom_in_ranges_from_the_fermi_level": {"−1.5 to 0 eV": 1.07, "−0.3 to 0 eV": 0.81, "0 to 0.3 eV": 1.06, "0 to 1.5 eV": 0.97}, "shares_at_the_fermi_level_percent": {"Rh 4d": 57, "Pt 5d": 33, "Mo 4d": 5, "the rest": 6}, "states_at_the_fermi_level_per_eV_per_atom_of_its_element": {"Mo 4d": 0.38, "Rh 4d": 1.19, "Pt 5d": 0.68}}, "ground_state": {"method": "r²SCAN", "program": "our DFT code", "energy_above_hull_meV_per_atom": 9, "magnetic_order": "none"}, "notes_on_the_results": {"notes": ["Within 1.5 eV of the Fermi level the density of states, per eV and atom and averaged over about 0.1 eV, is highest (1.44) at −1.05 eV. Within 1.5 eV of the Fermi level it is lowest (0.50) at the upper end of that range."]}, "run_times": {"this_property": ["Our DFT code, r²SCAN single point with density of states (9 atoms, 10×10×10 k-mesh, 19×19×19 k-mesh for the density of states): 36 s on 16 vCPUs (AMD EPYC)."]}}